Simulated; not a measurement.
{"material": "P4₂/mnm PbO₂(110) on R-3m CdCN₂(01-12)", "family": "junctions of semiconductors and insulators", "design": {"substrate": "CdCN2", "film": "PbO2", "fit": 1}, "method": "Our DFT code. r²SCAN+rVV10 with PAW at 480 eV and a dipole correction, on two stoichiometric slabs that meet at one interface, in vacuum. A metal's slab is about 12 Å thick, and another's about 18 to 22 Å, or less in the densest crystals. The learned potential PET-MAD, with D3, thins the strained film, relaxes each slab's far face, and searches the placings of a few stored endings. It moves a magnetic metal, and some other magnets, only as a whole, and those thin as a usual metal does. For up to three pairs of endings, DFT then relaxes up to 6 Å on each side of the interface, with the rest of the film rigid, and the same atoms of each slab alone. The values are those of the pair with the highest work of separation less the cost of its two cuts, which is the potential's less what the bare slabs gain in DFT. Band edges are the unstrained bulk crystals' in HSE06, plus spin–orbit shifts from r²SCAN in VASP where an element is as heavy as Cu (in a magnet, only with Se, Br, Te or I). They are lined up by the atoms' potentials in each slab's middle, and followed to the interface along any field there. Where a metal's carriers enter r²SCAN's own bands, they are read just behind the relaxed atoms. The crystals were relaxed once beforehand in VASP's r²SCAN+rVV10, and PET-MAD ranked their faces.", "check_against_measurements": {"summary": "The valence offsets were compared with published measurements on 103 pairs, whatever face was measured, and the conduction offsets on 40, many of them derived from measured gaps. They were 0.91 and 0.93 eV off (root mean square). Half of the valence offsets were within 0.38 eV, but 19 missed by over 1 eV, and the worst by 3.9 eV. Sorted afterwards, those with a face that is said to be made neutral by a partly filled plane, or with a warning of a field, did no better than predicting no change, and those with a gap of over 6 eV were about 1.2 eV off. The work and the dipole are unchecked. About a fifth of the library was added after this comparison: most of its magnets, ordered alloys and semimetals, every crystal of over 24 atoms, and those with Pr, Nd or a noble gas.", "properties": {"valence offset": {"bar": "missed, with a mean error in a change of 0.92 eV, against a bar of 0.35 and 1.76 for predicting no change", "least_change_taken_as_resolved": "0.95 eV"}, "conduction offset": {"bar": "missed, with a mean error in a change of 0.70 eV, against a bar of 0.35 and 1.42 for predicting no change", "least_change_taken_as_resolved": "0.95 eV"}}}, "known_limit": "Our DFT code often warns that a k-mesh, which is shifted off Γ, lacks the crystal's symmetry. For 107 bulk crystals with that warning, the HSE06 gaps were within 0.1 eV of VASP's. Its effect on the slabs is untested.", "no_result": "PbO₂ has no gap in HSE06 with spin–orbit coupling.", "run_times": ["r²SCAN+rVV10 potentials and edges of a bulk crystal in our DFT code, 2 runs (4 to 6 atoms): 4 to 19 s each on 16 vCPUs (AMD EPYC, Intel Xeon).", "HSE06 band edges of a bulk crystal in our DFT code, 2 runs (4 to 6 atoms): 6 to 9 s each on 16 vCPUs (AMD EPYC).", "structure search with the learned potential PET-MAD and D3 (238 atoms): 684 s on 16 vCPUs (AMD EPYC)."]}